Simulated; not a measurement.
{"property": "binding of a point defect to a dislocation", "host": "Mo", "host_structure": "bcc", "dislocation": "⟨100⟩ edge dislocation", "burgers_vector": "⟨100⟩, 3.13 Å long", "line": "⟨011⟩", "glide_plane": "{011}", "defect": "Rh in place of Mo", "series": ["Substitutes for Mo, and its vacancy, at the ⟨100⟩ edge dislocation in Mo, by defect", "Rh in place of Mo at the dislocations of Mo, by dislocation", "Substitutional Rh at the ⟨100⟩ edge dislocation in bcc elements, by host"], "definition": "The defect's energy in the perfect crystal less that at its best place found at the core, each over the same cell without it, so that a positive value means attraction. The defect is defined by the atoms added and removed, and may take any shape.", "cell": "A periodic cell of 588 atoms, 8.9 Å long along the line, has two straight dislocations of opposite sign. Each lies 20 Å from the nearest other, and the cell was strained to cancel its mean normal stresses across the line, which leaves shear stresses of up to 0.5 GPa. One dislocation takes the defect.", "method": "Plane-wave PAW DFT in our DFT code, at 0 K, with no vibrations or spin–orbit coupling. Every run has a cutoff of 330 eV (the middle of its fade, and below the program's default for many elements) and Gaussian smearing of 0.25 eV. PBEsol relaxed the structures, at its own lattice. The values in r²SCAN and RPBE are single points on those, scaled to each one's own volume. Each supercell's energy follows our DFT code's search for lower electronic states, magnetic ones included. The reference is a perfect supercell of 252 atoms with the same length along the line. Forces are under 0.02 eV/Å, with the atoms over 11 Å across the line from the defect held, on a 1×1×2 k-mesh that is shifted by a quarter step. Half-shifted meshes of 2×2×7 and 3×3×7 in the two cells, run from the same moments with no new search, change PBEsol's binding by -0.02 eV, which is added to each method's value. They also decide between places within 0.08 eV.", "search": "At the core the learned potential PET-MAD made 47 relaxations, from unlike sites and from random leaps. DFT relaxed 4 structures: the lowest of those and some sites picked for their strain or bonding. The perfect crystal was searched likewise, with 1 in DFT.", "known_errors": "This kind of calculation narrowly missed its check against measurements. r²SCAN gave 9 of 13 bindings within a factor of 1.5 (median error 18%), while H in Al, N in Fe, O in Ta and Ag in Al were 36 to 70% too weak. Differences between like cases had 13 of 16 signs right, but a median error of 53%, where 50% was allowed. That covers only the hosts Al, Fe, Ni, Cu, Ag, Ta and W. In a test with embedded-atom potentials, this cell bound a vacancy 3% more strongly in W and 0% more strongly in Fe than a cell over twice as wide. In 5 DFT repeats, a line at least half as long again changed the binding by 0.015 eV (3%) on average. In 11 random cases, a search twice as wide and from another seed changed none by over 0.03 eV (3%). On nine bindings in Al, Cu, Mo and W, eight of them in smaller cells, r²SCAN in VASP differed by 0.012 eV (2%) on average, and by at most 0.035 eV (9%). On 27 in Al, Nb and Ta it differed by 0.029 eV (4%) on average, and most for Fe, whose moments differed too: by 0.12 eV (14%) in Ta, and by 0.23 eV in Nb, where our DFT code found no binding. In 58 tests of r²SCAN, PBEsol and RPBE on small cells, these settings gave forces within 0.5% of those at 600 eV with the default cores.", "binding_energy_eV": {"PBEsol": 1.43, "r²SCAN": 1.49, "RPBE": 1.33}, "agreement": "All find attraction. They span 0.16 eV, or 11% of their mean size.", "by_place": {"about": "PBEsol's binding at each unlike place that it relaxed, on the relaxations' mesh, plus the finer meshes' change of the best place's binding. So the other rows can be 0.1 eV off.", "columns": ["x from the core's middle (Å)", "y", "the clean site's volume (% over the crystal's)", "nearest atoms", "binding (eV)"], "rows": [[0.8, -1.5, -6.2, "11 Mo at 2.55–3.00 Å", 1.43], [-0.7, -1.3, 1.6, "11 Mo at 2.59–3.13 Å", 1.27], [0.8, 1.5, 23.7, "5 Mo at 2.46–2.69 Å", 1.07], [3.9, -14.6, -0.3, "14 Mo at 2.73–3.11 Å", 0.02, "between the dislocations"]]}, "structures_in_PBEsol": {"about": "Of the main states. Atoms are given in Å from the guest, with z along the line, and at the core y normal to {011}. The crystal's nearest neighbours are 2.71 Å apart. A Löwdin charge depends on its basis, and suits only a comparison of the two places.", "clean_core": {"atoms_unlike_the_crystal's_by_common_neighbour_analysis_in_4.43_ang_of_line": {"other": 12}}, "at_the_core": {"ang_from_the_core's_middle": 1.7, "side": "the extra half-plane's (compressed)", "clean_site's_Voronoi_volume_percent_over_the_crystal's": -6.2, "nearest_atoms": "11 Mo at 2.55–3.00 Å", "ang_off_its_site": 0.1, "host_atoms_that_moved_over_0.3_bonds": 0, "Lowdin_charge_e": 0.16, "moment_added_to_the_cell_muB": 0.0, "atoms": ["Rh 0.00 0.00 0.00", "Mo 0.48 2.51 0.00", "Mo -1.54 -2.03 0.00", "Mo 1.49 -2.07 0.00", "Mo 1.31 0.26 -2.25", "Mo 1.32 0.26 2.25", "Mo -1.39 0.34 2.22", "Mo -1.39 0.34 -2.22", "Mo 2.70 0.36 0.00", "Mo -2.71 0.46 0.00", "Mo -0.02 -2.05 -2.18", "Mo -0.02 -2.05 2.18"]}, "in_the_perfect_crystal": {"nearest_atoms": "14 Mo at 2.74–3.08 Å", "ang_off_its_site": 0.0, "host_atoms_that_moved_over_0.3_bonds": 0, "Lowdin_charge_e": 0.17, "moment_added_to_the_cell_muB": 0.0, "atoms": ["Rh 0.00 0.00 0.00", "Mo -1.58 2.24 0.00", "Mo 1.59 -2.24 0.00", "Mo -1.58 0.00 -2.24", "Mo -1.59 -2.24 0.00", "Mo 1.59 2.24 0.00", "Mo 1.59 0.00 2.25", "Mo 1.59 0.00 -2.25", "Mo -1.58 0.00 2.25", "Mo 0.00 -2.18 -2.18", "Mo 0.00 2.18 -2.18", "Mo -3.08 0.00 0.00", "Mo 0.00 -2.18 2.18", "Mo 0.00 2.18 2.18", "Mo 3.08 0.00 0.00"]}}, "run_times": ["PBEsol relaxation of the host alone in the dipole's cell, with a search for lower electronic states, in our DFT code (588 atoms): 166 s on one H200.", "a search of a defect's sites and shapes, with the learned potential PET-MAD, 2 runs (252 to 588 atoms): 71 to 144 s each on 16 vCPUs (AMD EPYC, Intel Xeon).", "PBEsol relaxation of the defect in the dipole's cell, with a search for lower electronic states, in our DFT code, 4 runs (588 atoms): 167 to 175 s each on one H100.", "PBEsol single point of the host alone in the dipole's cell, on a finer mesh, in our DFT code (588 atoms): 70 s on one H200.", "PBEsol single point of the defect in the dipole's cell, on a finer mesh, in our DFT code (588 atoms): 92 s on one H100.", "r²SCAN single point of the defect in the dipole's cell, with a search for lower electronic states, in our DFT code (588 atoms): 259 s on one H100.", "r²SCAN single point of the host alone in the dipole's cell, with a search for lower electronic states, in our DFT code (588 atoms): 254 s on one H200.", "RPBE single point of the defect in the dipole's cell, with a search for lower electronic states, in our DFT code (588 atoms): 136 s on one H100.", "RPBE single point of the host alone in the dipole's cell, with a search for lower electronic states, in our DFT code (588 atoms): 136 s on one H200.", "PBEsol relaxation of the host alone in the perfect supercell, with a search for lower electronic states, in our DFT code (252 atoms): 1,207 s on 16 vCPUs (AMD EPYC).", "PBEsol relaxation of the defect in the perfect supercell, with a search for lower electronic states, in our DFT code (252 atoms): 38 s on one H100.", "PBEsol single point of the host alone in the perfect supercell, on a finer mesh, in our DFT code (252 atoms): 23 s on one H200.", "PBEsol single point of the defect in the perfect supercell, on a finer mesh, in our DFT code (252 atoms): 27 s on one H100.", "r²SCAN single point of the defect in the perfect supercell, with a search for lower electronic states, in our DFT code (252 atoms): 58 s on one H100.", "r²SCAN single point of the host alone in the perfect supercell, with a search for lower electronic states, in our DFT code (252 atoms): 2,073 s on 16 vCPUs (AMD EPYC).", "RPBE single point of the defect in the perfect supercell, with a search for lower electronic states, in our DFT code (252 atoms): 33 s on one H100.", "RPBE single point of the host alone in the perfect supercell, with a search for lower electronic states, in our DFT code (252 atoms): 1,298 s on 16 vCPUs (AMD EPYC)."]}